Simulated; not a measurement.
{"material": "Fm-3m DyH₂(111) on Fd-3m Si(110)", "family": "metals on semiconductors and insulators", "design": {"substrate": "Si", "film": "DyH2", "fit": 1}, "method": "One abrupt interface between two stoichiometric slabs in vacuum, at 0 K, with the film strained to the substrate. Indices are on the axes of each space group's standard setting. Each crystal was relaxed beforehand in r²SCAN+rVV10 in VASP. The learned potential PET-MAD ranked its faces and endings, and with D3 chose the arrangement, and but for magnetic metals and some other magnets set the film's thinning and inner displacements and each slab's far face, which DFT holds as they are. r²SCAN+rVV10 in our DFT code (PAW, 480 eV, dipole correction) relaxed up to 6 Å on each side of the interface, and the same atoms of each slab alone, for up to three pairs of endings. The values are those of the pair with the highest work of separation less the cost of its two cuts, which is the potential's less what the bare slabs gain in DFT. Band edges are those of the unstrained bulk crystals in HSE06, plus any spin–orbit shift from r²SCAN in VASP, lined up by the atoms' potentials in each slab's middle, and followed to the interface along any field there.", "check_against_measurements": {"summary": "The barriers were compared with published measurements on 249 pairs, whatever face was measured and with a pair's two barriers related by its measured gap, and were 0.45 eV off for electrons and 0.53 for holes (root mean square), with the largest misses on wide gaps. Their differences between two substrates under one metal beat predicting none, though for electrons only narrowly without the gaps of over 5 eV, but those between two metals on one substrate didn't: they were 0.44 eV off against 0.38, though 70% of those measured at 0.2 eV or more had the right sign. The works were compared with those of 62 pairs, mostly from liquid drops on ceramics or glass and then raised by 28% (the median by which the solid metals' calculated surface energies exceed their liquids' measured surface tensions), and were 0.76 J/m² too high on average, most of all on nitrides, SiC and diamond, and their differences were worse than predicting none (1.04 against 0.54 J/m²). The dipole is unchecked. Where two metals' barriers were calculated to differ by 0.65 eV or more, the measured difference was typically a third of that, so a ranking of metals is the calculation's, and may not hold in real contacts. The 25 electron barriers that were calculated at 0.6 eV or less, with 1.5 eV or more for holes, were 0.5 eV too low on average. About a fifth of the library was added after this comparison: most of its magnets, ordered alloys and semimetals, every crystal of over 24 atoms, and those with Pr, Nd or a noble gas. Eleven electron barriers with those metals, seven of them Cr's, were then 0.77 eV off, or 0.43 without Cr on BN, which was 2.2 eV too low. Three more were stopped unfinished.", "properties": {"electron barrier": {"bar": "missed, with an error in a change of substrate of 0.63 eV, against a bar of 0.40 and 1.31 for predicting no change", "least_change_taken_as_resolved": "0.65 eV"}, "hole barrier": {"bar": "missed, with an error in a change of substrate of 0.80 eV, against a bar of 0.40 and 1.71 for predicting no change", "least_change_taken_as_resolved": "0.8 eV"}}, "failed": {"a barrier's change between two metals on one substrate": "an error of 0.44 eV, against a bar of 0.40 and 0.38 for predicting no change", "work of separation": "an error in a change of 1.04 J/m², against a bar of 0.45 and 0.54 for predicting no change"}}, "known_limit": "Against measurements of liquid metals on crystals with a gap, this method's works of separation did worse than predicting no change. They are those of ideal, clean faces, and can be many times the measured ones, above all on diamond, SiC and nitrides. Where our DFT code holds a lanthanide's 4f shell in the core, it uses pslibrary's PAW files with an added f projector. That projector was set by agreement with VASP, so a repeat in VASP isn't wholly independent. Our DFT code often warns that a k-mesh, which is shifted off Γ, lacks the crystal's symmetry. For 107 bulk crystals with that warning, the HSE06 gaps were within 0.1 eV of VASP's. Its effect on the slabs is untested.", "warnings": ["The 4f electrons of Dy are held in the core, as for a trivalent atom, by pslibrary's PAW files with an added f projector that was set by agreement with VASP.", "Nothing tests how far the two crystals would react in time, or whether this interface could be grown. Other faces, endings or oxygen contents can give very different values."], "caution": "Some of these results are doubtful; see the notes after them.", "substrate": {"formula": "Si", "space_group": "Fd-3m", "lattice_lengths_A": [5.431, 5.431, 5.431], "face": "(110)", "cells_in_the_ending": 1, "outer_planes_before_relaxing": "Si₂, Si₂ at 1.9 Å", "hse06_gap_eV": 1.12, "r2scan_rvv10_gap_without_spin_orbit_coupling_eV": 0.72, "spin_orbit_coupling_included": false, "bare_ionisation_energy_eV": 5.53, "bare_electron_affinity_eV": 4.42}, "film": {"formula": "DyH2", "space_group": "Fm-3m", "lattice_lengths_A": [5.168, 5.168, 5.168], "face": "(111)", "cells_in_the_ending": 1, "outer_planes_before_relaxing": "H, Dy at 0.7 Å, H at 1.5 Å, H at 3.0 Å", "on_the_relaxed_bare_face": "each element's outermost atom lies at a depth of 0.0 Å for H and 1.0 Å for Dy", "note": "The lattice lengths are the unstrained crystal's, and the bare levels the strained film's.", "bare_work_function_eV": 3.01}, "fit": "11 cells of DyH₂(111) on 6 of Si(110), with [2-31] along [1-1-1], in 125.1 Å² and 288 atoms; the film is strained by +2.4% and −4.0% in the plane and +0.4% along its normal", "values": {"electron_barrier_eV": 0.84, "hole_barrier_eV": 0.27, "work_of_separation_J_per_m2": 2.07, "shortest_distance_across_A": 2.72, "interface_dipole_eV": -2.24}, "standard_errors": {"electron_barrier_eV": 0.2, "hole_barrier_eV": 0.2, "interface_dipole_eV": 0.2}, "definitions": {"electron_barrier_eV": "The substrate's conduction edge less the Fermi level.", "hole_barrier_eV": "The Fermi level less the substrate's valence edge.", "work_of_separation_J_per_m2": "The energy to part the interface into two relaxed slabs, with the film still strained.", "shortest_distance_across_A": "The shortest distance between an atom of the substrate and one of the film.", "interface_dipole_eV": "How far joining raises the film's levels against the substrate's, from where a common vacuum level puts them.", "standard_errors": "Rough allowances for tied endings, a field in a slab, charge in r²SCAN's bands or a semimetal's gap on the k-mesh. They aren't statistical, and leave out the method's own error."}, "search": ["the learned potential PET-MAD, with D3's dispersion, relaxed 32 placings, and has a work of separation of 2.18 J/m² for this one", "Si ends, before relaxing and in one cell of its face, in Si₂, Si₂ at 1.9 Å", "DyH₂ ends, before relaxing and in one cell of its face, in H, Dy at 0.7 Å, H at 1.5 Å, H at 3.0 Å", "the far face of Si, away from the interface, is capped with hydrogen, which the count of atoms includes", "the potential has no spin, and was given Y in place of Dy"], "other_endings": [], "bonding": "shortest distance across 2.72 Å (Dy–Si, the film's atom first); contacts within 1.17 times their covalent radii and 0.7 Å of both atoms' shortest: Dy–Si 20.8 per nm² at 2.72–3.41 Å", "structure": {"cell_A": [[7.681, 5.431, 0.0], [-7.681, 10.862, 0.0], [0.0, 0.0, 48.0]], "symbols": "Si Si Si Si Si Si Si Si Si Si Si Si Si Si Si Si Si Si Si Si Si Si Si Si H H Si Si Si Si Si Si Si Si Si Si Si Si Si Si Si Si Si Si Si Si Si Si Si Si H H Si Si Si Si Si Si Si Si Si Si Si Si Si Si Si Si Si Si Si Si Si Si Si Si H H Si Si Si Si Si Si Si Si Si Si Si Si Si Si Si Si Si Si Si Si Si Si Si Si H H Si Si Si Si Si Si Si Si Si Si Si Si Si Si Si Si Si Si Si Si Si Si Si Si H H Si Si Si Si Si Si Si Si Si Si Si Si Si Si Si Si Si Si Si Si Si Si Si Si H H H Dy H H Dy H H Dy H H Dy H H Dy H H Dy H H Dy H H Dy H H Dy H H Dy H H Dy H H Dy H H Dy H H Dy H H Dy H H Dy H H Dy H H Dy H H Dy H H Dy H H Dy H H Dy H H Dy H H Dy H H Dy H H Dy H H Dy H H Dy H H Dy H H Dy H H Dy H H Dy H H Dy H H Dy H H Dy H H Dy H H Dy H H Dy H H Dy H H Dy H H Dy H H Dy H H Dy H H Dy H", "substrate_atoms": 156, "positions_from_the_learned_potential_A": [[-3.83, 6.79, 7.84], [-1.91, 5.45, 7.84], [-1.91, 9.51, 9.74], [-3.83, 8.15, 9.74], [-3.84, 6.79, 11.65], [-1.92, 5.44, 11.65], [-1.92, 9.5, 13.57], [-3.84, 8.15, 13.57], [-3.84, 6.79, 15.49], [-1.92, 5.43, 15.49], [-1.92, 9.5, 17.41], [-3.84, 8.15, 17.41], [-3.84, 6.79, 19.33], [-1.92, 5.43, 19.33], [-1.92, 9.5, 21.25], [-3.84, 8.15, 21.25], [-3.84, 6.79, 23.17], [-1.92, 5.43, 23.17], [-1.94, 9.55, 25.13], [-3.84, 8.13, 25.14], [-3.85, 6.82, 27.15], [-2.01, 5.36, 27.03], [-1.69, 9.53, 28.91], [-3.79, 8.3, 29.02], [-3.83, 7.65, 6.62], [-1.91, 4.58, 6.62], [-3.83, 12.22, 7.84], [-1.91, 10.88, 7.84], [-1.91, 14.94, 9.74], [3.85, 2.72, 9.74], [-3.84, 12.22, 11.65], [-1.92, 10.87, 11.65], [-1.92, 14.94, 13.57], [-3.84, 13.58, 13.57], [-3.84, 12.22, 15.49], [-1.92, 10.86, 15.49], [5.76, 4.07, 17.41], [3.84, 2.72, 17.41], [-3.84, 12.22, 19.33], [-1.92, 10.86, 19.33], [-1.92, 14.94, 21.25], [3.84, 2.72, 21.25], [-3.84, 12.22, 23.17], [-1.92, 10.86, 23.17], [-1.88, 14.9, 25.06], [-3.81, 13.57, 25.09], [-3.82, 12.33, 27.08], [-1.89, 10.95, 27.06], [5.77, 4.27, 28.96], [3.77, 2.96, 28.93], [-3.83, 13.09, 6.62], [-1.91, 10.01, 6.62], [0.01, 1.35, 7.84], [-5.75, 10.88, 7.84], [1.93, 4.08, 9.74], [0.01, 2.72, 9.74], [0.0, 1.36, 11.65], [-5.76, 10.87, 11.65], [1.92, 4.07, 13.57], [0.0, 2.72, 13.57], [0.0, 1.36, 15.49], [-5.76, 10.86, 15.49], [1.92, 4.07, 17.41], [0.0, 2.72, 17.41], [-0.0, 1.36, 19.33], [-5.76, 10.86, 19.33], [1.92, 4.07, 21.25], [0.0, 2.72, 21.25], [0.0, 1.36, 23.17], [-5.76, 10.86, 23.17], [1.92, 4.01, 25.03], [-0.03, 2.73, 25.06], [-0.02, 1.39, 26.98], [-5.73, 10.97, 26.96], [1.72, 4.21, 28.91], [-0.06, 2.62, 28.96], [0.01, 2.22, 6.62], [-5.75, 10.01, 6.62], [0.01, 6.79, 7.84], [1.93, 5.45, 7.84], [1.93, 9.51, 9.74], [0.01, 8.15, 9.74], [0.0, 6.79, 11.65], [1.92, 5.44, 11.65], [1.92, 9.5, 13.57], [0.0, 8.15, 13.57], [-0.0, 6.79, 15.49], [1.92, 5.43, 15.49], [1.92, 9.5, 17.41], [0.0, 8.15, 17.41], [-0.0, 6.79, 19.33], [1.92, 5.43, 19.33], [1.92, 9.5, 21.25], [0.0, 8.15, 21.25], [0.0, 6.79, 23.17], [1.92, 5.43, 23.17], [1.9, 9.54, 25.15], [-0.03, 8.18, 25.05], [-0.08, 6.65, 26.8], [1.85, 5.37, 26.9], [1.89, 9.2, 28.96], [-0.02, 7.93, 28.66], [0.01, 7.65, 6.62], [1.93, 4.58, 6.62], [0.01, 12.22, 7.84], [1.93, 10.88, 7.84], [-5.75, 9.51, 9.74], [0.01, 13.59, 9.74], [0.0, 12.22, 11.65], [1.92, 10.87, 11.65], [-5.76, 9.5, 13.57], [-0.0, 13.58, 13.57], [-0.0, 12.22, 15.49], [1.92, 10.86, 15.49], [-5.76, 9.5, 17.41], [-0.0, 13.58, 17.41], [-0.0, 12.22, 19.33], [1.92, 10.86, 19.33], [-5.76, 9.5, 21.25], [0.0, 13.58, 21.25], [0.0, 12.22, 23.17], [1.92, 10.86, 23.17], [-5.73, 9.52, 25.09], [0.05, 13.56, 25.12], [0.06, 12.27, 27.11], [1.94, 10.82, 27.18], [-5.65, 9.76, 28.91], [0.08, 13.64, 29.05], [0.01, 13.09, 6.62], [1.93, 10.01, 6.62], [3.85, 6.79, 7.84], [5.77, 5.45, 7.84], [-1.91, 4.08, 9.74], [3.85, 8.15, 9.74], [3.84, 6.79, 11.65], [5.76, 5.44, 11.65], [-1.92, 4.07, 13.57], [3.84, 8.15, 13.57], [3.84, 6.79, 15.49], [5.76, 5.43, 15.49], [-1.92, 4.07, 17.41], [3.84, 8.15, 17.41], [3.84, 6.79, 19.33], [5.76, 5.43, 19.33], [-1.92, 4.07, 21.25], [3.84, 8.15, 21.25], [3.84, 6.79, 23.17], [5.76, 5.43, 23.17], [-1.97, 4.06, 25.08], [3.79, 8.15, 25.06], [3.8, 6.67, 26.87], [5.79, 5.42, 26.94], [-2.07, 3.99, 28.96], [3.88, 7.79, 28.85], [3.85, 7.65, 6.62], [5.77, 4.58, 6.62], [-4.51, 10.7, 41.38], [-5.94, 9.2, 40.43], [-6.68, 11.17, 39.73], [-5.96, 9.19, 38.23], [-6.7, 11.16, 37.45], [-4.64, 10.65, 36.69], [-6.74, 11.14, 35.2], [-4.68, 10.66, 34.48], [-6.13, 9.17, 33.75], [-4.8, 10.69, 32.23], [-6.15, 9.06, 31.53], [-6.92, 11.04, 31.18], [3.87, 3.29, 41.38], [2.44, 1.79, 40.43], [1.7, 3.76, 39.73], [2.42, 1.79, 38.23], [1.68, 3.75, 37.45], [3.74, 3.25, 36.69], [1.65, 3.74, 35.18], [3.69, 3.22, 34.42], [2.25, 1.73, 33.62], [3.68, 3.05, 32.18], [2.23, 1.68, 31.15], [1.65, 3.68, 31.82], [-0.32, 15.14, 41.38], [-1.75, 13.64, 40.43], [5.19, 4.75, 39.73], [-1.77, 13.64, 38.23], [5.17, 4.74, 37.45], [-0.45, 15.1, 36.69], [5.12, 4.72, 35.18], [-0.51, 15.09, 34.47], [-1.95, 13.6, 33.66], [-0.52, 15.12, 32.22], [-1.98, 13.57, 31.38], [5.02, 4.7, 32.02], [1.08, 5.76, 41.38], [-0.35, 4.26, 40.43], [-1.09, 6.23, 39.73], [-0.38, 4.26, 38.23], [-1.11, 6.22, 37.45], [0.95, 5.71, 36.69], [-1.12, 6.21, 35.21], [0.92, 5.71, 34.46], [-0.5, 4.2, 33.64], [0.92, 5.79, 32.23], [-0.41, 4.22, 31.35], [-1.16, 6.21, 31.0], [4.57, 6.75, 41.38], [3.14, 5.25, 40.43], [2.4, 7.22, 39.73], [3.12, 5.24, 38.23], [2.38, 7.21, 37.45], [4.44, 6.7, 36.69], [2.35, 7.2, 35.2], [4.4, 6.69, 34.46], [2.96, 5.2, 33.59], [4.34, 6.75, 32.23], [3.05, 5.23, 31.29], [2.26, 7.2, 31.25], [0.38, 2.3, 41.38], [6.63, 6.24, 40.43], [-1.79, 2.77, 39.73], [6.61, 6.23, 38.23], [-1.81, 2.76, 37.45], [0.25, 2.26, 36.69], [-1.83, 2.74, 35.19], [0.22, 2.23, 34.45], [6.44, 6.2, 33.62], [0.19, 2.16, 32.22], [6.41, 6.22, 31.3], [-1.92, 2.78, 31.57], [-1.72, 8.23, 41.38], [-3.14, 6.73, 40.43], [-3.88, 8.7, 39.73], [-3.17, 6.72, 38.23], [-3.9, 8.69, 37.45], [-1.85, 8.18, 36.69], [-3.94, 8.68, 35.2], [-1.86, 8.17, 34.49], [-3.3, 6.67, 33.68], [-1.86, 8.09, 32.27], [-3.22, 6.64, 31.41], [-4.09, 8.57, 32.33], [1.77, 9.21, 41.38], [0.35, 7.72, 40.43], [-0.39, 9.68, 39.73], [0.32, 7.71, 38.23], [-0.41, 9.67, 37.45], [1.64, 9.17, 36.69], [-0.44, 9.69, 35.19], [1.63, 9.18, 34.48], [0.19, 7.69, 33.72], [1.66, 9.27, 32.26], [0.23, 7.77, 31.44], [-0.56, 9.69, 31.99], [-2.41, 4.77, 41.38], [3.84, 8.71, 40.43], [3.1, 10.67, 39.73], [3.81, 8.7, 38.23], [3.08, 10.66, 37.45], [-2.54, 4.73, 36.69], [3.06, 10.67, 35.2], [-2.56, 4.72, 34.48], [3.69, 8.66, 33.7], [-2.55, 4.77, 32.28], [3.68, 8.75, 31.4], [2.93, 10.71, 30.97], [-1.02, 11.68, 41.38], [-2.44, 10.19, 40.43], [-3.19, 12.15, 39.73], [-2.47, 10.18, 38.23], [-3.21, 12.14, 37.45], [-1.15, 11.64, 36.69], [-3.23, 12.14, 35.19], [-1.16, 11.65, 34.41], [-2.61, 10.13, 33.71], [-1.39, 11.6, 32.15], [-2.75, 10.06, 31.48], [-3.37, 11.98, 30.93], [2.47, 12.67, 41.38], [1.05, 11.18, 40.43], [0.31, 13.14, 39.73], [1.02, 11.17, 38.23], [0.28, 13.13, 37.45], [2.34, 12.63, 36.69], [0.26, 13.12, 35.18], [2.33, 12.61, 34.44], [0.88, 11.11, 33.6], [2.28, 12.45, 32.16], [0.82, 11.13, 31.25], [0.09, 13.0, 32.29]], "relaxed_positions_A": [[-3.83, 6.79, 7.84], [-1.91, 5.45, 7.84], [-1.91, 9.51, 9.74], [-3.83, 8.15, 9.74], [-3.84, 6.79, 11.65], [-1.92, 5.44, 11.65], [-1.92, 9.5, 13.57], [-3.84, 8.15, 13.57], [-3.84, 6.79, 15.49], [-1.92, 5.43, 15.49], [-1.92, 9.5, 17.41], [-3.84, 8.15, 17.41], [-3.84, 6.79, 19.33], [-1.92, 5.43, 19.33], [-1.92, 9.5, 21.25], [-3.84, 8.15, 21.25], [-3.84, 6.79, 23.17], [-1.92, 5.43, 23.17], [-1.95, 9.55, 25.13], [-3.85, 8.13, 25.16], [-3.88, 6.81, 27.16], [-2.03, 5.34, 27.05], [-1.73, 9.52, 28.9], [-3.88, 8.32, 29.05], [-3.83, 7.65, 6.62], [-1.91, 4.58, 6.62], [-3.83, 12.22, 7.84], [-1.91, 10.88, 7.84], [-1.91, 14.94, 9.74], [3.85, 2.72, 9.74], [-3.84, 12.22, 11.65], [-1.92, 10.87, 11.65], [-1.92, 14.94, 13.57], [-3.84, 13.58, 13.57], [-3.84, 12.22, 15.49], [-1.92, 10.86, 15.49], [5.76, 4.07, 17.41], [3.84, 2.72, 17.41], [-3.84, 12.22, 19.33], [-1.92, 10.86, 19.33], [-1.92, 14.94, 21.25], [3.84, 2.72, 21.25], [-3.84, 12.22, 23.17], [-1.92, 10.86, 23.17], [-1.89, 14.9, 25.07], [-3.82, 13.57, 25.08], [-3.83, 12.33, 27.08], [-1.91, 10.96, 27.06], [5.75, 4.29, 29.0], [3.78, 2.93, 28.96], [-3.83, 13.09, 6.62], [-1.91, 10.01, 6.62], [0.01, 1.35, 7.84], [-5.75, 10.88, 7.84], [1.93, 4.08, 9.74], [0.01, 2.72, 9.74], [0.0, 1.36, 11.65], [-5.76, 10.87, 11.65], [1.92, 4.07, 13.57], [0.0, 2.72, 13.57], [0.0, 1.36, 15.49], [-5.76, 10.86, 15.49], [1.92, 4.07, 17.41], [0.0, 2.72, 17.41], [0.0, 1.36, 19.33], [-5.76, 10.86, 19.33], [1.92, 4.07, 21.25], [0.0, 2.72, 21.25], [0.0, 1.36, 23.17], [-5.76, 10.86, 23.17], [1.91, 4.02, 25.03], [-0.05, 2.74, 25.06], [-0.04, 1.4, 26.97], [-5.76, 10.99, 26.94], [1.71, 4.2, 28.96], [-0.07, 2.59, 28.99], [0.01, 2.22, 6.62], [-5.75, 10.01, 6.62], [0.01, 6.79, 7.84], [1.93, 5.45, 7.84], [1.93, 9.51, 9.74], [0.01, 8.15, 9.74], [0.0, 6.79, 11.65], [1.92, 5.44, 11.65], [1.92, 9.5, 13.57], [0.0, 8.15, 13.57], [0.0, 6.79, 15.49], [1.92, 5.43, 15.49], [1.92, 9.5, 17.41], [0.0, 8.15, 17.41], [0.0, 6.79, 19.33], [1.92, 5.43, 19.33], [1.92, 9.5, 21.25], [0.0, 8.15, 21.25], [0.0, 6.79, 23.17], [1.92, 5.43, 23.17], [1.89, 9.54, 25.16], [-0.04, 8.18, 25.05], [-0.09, 6.63, 26.8], [1.84, 5.34, 26.92], [1.85, 9.2, 29.02], [-0.08, 7.89, 28.66], [0.01, 7.65, 6.62], [1.93, 4.58, 6.62], [0.01, 12.22, 7.84], [1.93, 10.88, 7.84], [-5.75, 9.51, 9.74], [0.01, 13.59, 9.74], [0.0, 12.22, 11.65], [1.92, 10.87, 11.65], [-5.76, 9.5, 13.57], [0.0, 13.58, 13.57], [0.0, 12.22, 15.49], [1.92, 10.86, 15.49], [-5.76, 9.5, 17.41], [0.0, 13.58, 17.41], [0.0, 12.22, 19.33], [1.92, 10.86, 19.33], [-5.76, 9.5, 21.25], [0.0, 13.58, 21.25], [0.0, 12.22, 23.17], [1.92, 10.86, 23.17], [-5.74, 9.52, 25.09], [0.04, 13.55, 25.13], [0.04, 12.27, 27.14], [1.91, 10.8, 27.2], [-5.7, 9.81, 28.91], [0.05, 13.66, 29.09], [0.01, 13.09, 6.62], [1.93, 10.01, 6.62], [3.85, 6.79, 7.84], [5.77, 5.45, 7.84], [-1.91, 4.08, 9.74], [3.85, 8.15, 9.74], [3.84, 6.79, 11.65], [5.76, 5.44, 11.65], [-1.92, 4.07, 13.57], [3.84, 8.15, 13.57], [3.84, 6.79, 15.49], [5.76, 5.43, 15.49], [-1.92, 4.07, 17.41], [3.84, 8.15, 17.41], [3.84, 6.79, 19.33], [5.76, 5.43, 19.33], [-1.92, 4.07, 21.25], [3.84, 8.15, 21.25], [3.84, 6.79, 23.17], [5.76, 5.43, 23.17], [-2.0, 4.07, 25.08], [3.78, 8.14, 25.07], [3.79, 6.66, 26.88], [5.77, 5.42, 26.95], [-2.1, 3.98, 28.99], [3.84, 7.77, 28.88], [3.85, 7.65, 6.62], [5.77, 4.58, 6.62], [-4.48, 10.7, 41.3], [-5.91, 9.21, 40.35], [-6.65, 11.17, 39.66], [-5.93, 9.2, 38.16], [-6.67, 11.16, 37.38], [-4.61, 10.66, 36.61], [-6.71, 11.14, 35.13], [-4.65, 10.67, 34.45], [-6.1, 9.2, 33.71], [-4.78, 10.68, 32.19], [-6.1, 9.06, 31.52], [-6.88, 11.05, 31.24], [3.9, 3.3, 41.3], [2.47, 1.8, 40.35], [1.73, 3.77, 39.66], [2.45, 1.79, 38.16], [1.71, 3.76, 37.38], [3.77, 3.25, 36.61], [1.67, 3.75, 35.12], [3.71, 3.22, 34.41], [2.28, 1.72, 33.53], [3.7, 3.08, 32.16], [2.23, 1.7, 31.19], [1.68, 3.71, 31.81], [-0.29, 15.15, 41.3], [-1.72, 13.65, 40.35], [5.22, 4.75, 39.66], [-1.74, 13.64, 38.16], [5.2, 4.74, 37.38], [-0.42, 15.1, 36.61], [5.15, 4.72, 35.13], [-0.48, 15.08, 34.43], [-1.95, 13.6, 33.61], [-0.49, 15.13, 32.18], [-1.97, 13.6, 31.39], [5.06, 4.71, 32.08], [1.11, 5.76, 41.3], [-0.32, 4.27, 40.35], [-1.06, 6.24, 39.66], [-0.35, 4.26, 38.16], [-1.08, 6.23, 37.38], [0.98, 5.72, 36.61], [-1.1, 6.22, 35.14], [0.94, 5.72, 34.44], [-0.47, 4.21, 33.6], [0.97, 5.79, 32.19], [-0.37, 4.24, 31.33], [-1.1, 6.23, 31.13], [4.6, 6.75, 41.3], [3.17, 5.26, 40.35], [2.43, 7.22, 39.66], [3.14, 5.25, 38.16], [2.41, 7.21, 37.38], [4.47, 6.71, 36.61], [2.39, 7.21, 35.13], [4.43, 6.69, 34.43], [2.98, 5.21, 33.54], [4.37, 6.77, 32.2], [3.09, 5.25, 31.27], [2.32, 7.22, 31.36], [0.41, 2.31, 41.3], [6.66, 6.25, 40.35], [-1.76, 2.78, 39.66], [6.64, 6.24, 38.16], [-1.78, 2.77, 37.38], [0.28, 2.27, 36.61], [-1.8, 2.75, 35.13], [0.25, 2.24, 34.43], [6.48, 6.2, 33.56], [0.21, 2.19, 32.21], [6.46, 6.23, 31.29], [-1.87, 2.78, 31.64], [-1.69, 8.23, 41.3], [-3.11, 6.74, 40.35], [-3.85, 8.7, 39.66], [-3.14, 6.73, 38.16], [-3.88, 8.69, 37.38], [-1.82, 8.19, 36.61], [-3.91, 8.69, 35.15], [-1.84, 8.17, 34.45], [-3.27, 6.66, 33.59], [-1.81, 8.12, 32.22], [-3.16, 6.65, 31.36], [-4.04, 8.58, 32.38], [1.8, 9.22, 41.3], [0.38, 7.73, 40.35], [-0.36, 9.69, 39.66], [0.35, 7.72, 38.16], [-0.38, 9.68, 37.38], [1.67, 9.18, 36.61], [-0.42, 9.7, 35.13], [1.65, 9.19, 34.45], [0.21, 7.68, 33.67], [1.72, 9.3, 32.24], [0.29, 7.8, 31.38], [-0.52, 9.7, 31.95], [-2.39, 4.78, 41.3], [3.87, 8.71, 40.35], [3.13, 10.68, 39.66], [3.84, 8.71, 38.16], [3.11, 10.67, 37.38], [-2.52, 4.73, 36.61], [3.09, 10.68, 35.13], [-2.54, 4.74, 34.46], [3.71, 8.67, 33.66], [-2.5, 4.78, 32.26], [3.73, 8.77, 31.4], [2.98, 10.71, 31.07], [-0.99, 11.69, 41.3], [-2.42, 10.2, 40.35], [-3.16, 12.16, 39.66], [-2.44, 10.19, 38.16], [-3.18, 12.15, 37.38], [-1.12, 11.65, 36.61], [-3.18, 12.15, 35.12], [-1.12, 11.67, 34.38], [-2.56, 10.16, 33.66], [-1.31, 11.61, 32.07], [-2.72, 10.09, 31.46], [-3.38, 12.04, 31.15], [2.5, 12.68, 41.3], [1.08, 11.18, 40.35], [0.33, 13.15, 39.66], [1.05, 11.18, 38.16], [0.31, 13.14, 37.38], [2.37, 12.63, 36.61], [0.31, 13.14, 35.16], [2.35, 12.62, 34.4], [0.92, 11.1, 33.54], [2.31, 12.47, 32.13], [0.87, 11.14, 31.25], [0.13, 13.05, 32.53]], "largest_force_eV_per_A": 0.049}, "notes_on_the_results": {"warnings": ["Alone, the slab of Si has states deep in its gap, as a face that isn't fully reconstructed does. Its bare levels, the dipole and the work may therefore be far from a real surface's, and so may the line-up where the crystals hardly bond.", "The Fermi level has reached r²SCAN's own valence band, whose carriers hold it back, so the barriers are less sure. The edges are read just behind the relaxed atoms.", "The joined cell has rearranged, moving an atom of H in DyH₂ by 1.9 Å, and another search could end elsewhere."]}, "run_times": ["structure search with the learned potential PET-MAD and D3 (288 atoms): 813 s on 16 vCPUs (AMD EPYC).", "r²SCAN+rVV10 potentials and edges of a bulk crystal in our DFT code (2 atoms): 5 s on 16 vCPUs (Intel Xeon).", "HSE06 band edges of a bulk crystal in our DFT code (2 atoms): 6 s on 16 vCPUs (Intel Xeon).", "r²SCAN+rVV10 relaxation of a slab in our DFT code, 3 runs (132 to 288 atoms): 140 to 538 s each on 16 vCPUs (AMD EPYC).", "r²SCAN+rVV10 single point of a slab in our DFT code (288 atoms): 229 s on 60 vCPUs (Intel Xeon).", "r²SCAN+rVV10 single point of a slab in our DFT code, 2 runs (132 to 156 atoms): 39 to 140 s each on 16 vCPUs (AMD EPYC)."]}